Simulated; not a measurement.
{"series": "Adsorption of the dimethylaminosilanes on hydroxylated monoclinic ZrO₂(-111), with 4.5 bridging OH per nm², beyond DFT", "what_changes": "the number of amino groups", "about": "These values are gathered from the members' own records, and the series may have further members that aren't given here. A pair of members is compared in the methods that have both. The methods disagree on it if two put it in opposite orders, each by more than any stated margin, and it's otherwise too close to tell if one is within that margin. Signs are counted likewise. A percentage is null where the mean size is within the margin. Agreement between methods doesn't show that they're right.", "quantities": [{"quantity": "adsorption energy, in eV", "methods_and_checks": ["Plane-wave PAW DFT, with one adsorbate in a periodic slab's cell. A learned potential proposed the poses, r²SCAN+rVV10 relaxed the best, and the other functionals took its lowest structure, which they relaxed again on metals and left as it was elsewhere, so another form may be lower in them. Each value is for the lowest structure found in which the adsorbate stays whole, counted from the clean slab and the free adsorbate, and is negative for binding. A member that reacted in every start, or in effect in its lowest structure, is missing. Reactions weren't searched for and no barrier was calculated, so a member with no remark on a lower product may be only metastable too. Members can also differ in their cell, as each one's coverage shows, and unlike surfaces in their slab's thickness and in how fully they're ended. The methods beyond DFT are single points on r²SCAN+rVV10's structures. The RPA takes the whole slab and PBEsol's orbitals, and rSE adds renormalised single excitations. A CCSD(T)-corrected value is RPA+rSE's on the slab, or failing that r²SCAN+rVV10's, plus CCSD(T)'s difference from it on a capped cluster."], "members": [{"member": "SiH4", "note": "0.8 per nm²; H bonded to the surface's Zr at 2.04 Å, with 1 Zr–O bond of the slab opened; in r²SCAN+rVV10 its class is unchecked against measurements; in RPA+rSE its class is unchecked against measurements", "RPA+rSE": -0.55, "RPA": -0.53, "r²SCAN+rVV10": -0.84, "rev-vdW-DF2": -0.53, "RPBE-D3": -0.41, "HSE06-D3": -1.15, "ωB97M-V": -0.77}, {"member": "SiH3(NMe2)", "note": "0.8 per nm²; H bonded to the surface's Zr at 2.02 Å, with 1 Zr–O bond of the slab opened; in r²SCAN+rVV10 its class is unchecked against measurements; in RPA+rSE its class is unchecked against measurements", "RPA+rSE": -1.66, "RPA": -1.58, "r²SCAN+rVV10": -1.89, "rev-vdW-DF2": -1.48, "RPBE-D3": -1.43, "HSE06-D3": -2.22, "ωB97M-V": -1.93}], "agreement": {"margin": 0.05, "all methods": {"on_each_member's_sign": {"agree": 2, "disagree": 0}, "on_each_pair's_order": {"agree": 1, "disagree": 0}}, "RPA against RPA+rSE": {"on_each_member's_sign": {"agree": 2, "disagree": 0}, "on_each_pair's_order": {"agree": 1, "disagree": 0}, "mean_difference": 0.05, "mean_absolute_difference_as_percent_of_the_mean_size": 4.5, "mean_absolute_difference_in_changes_between_members_as_percent_of_their_mean_size": 5.4}, "r²SCAN+rVV10 against RPA+rSE": {"on_each_member's_sign": {"agree": 2, "disagree": 0}, "on_each_pair's_order": {"agree": 1, "disagree": 0}, "mean_difference": -0.26, "mean_absolute_difference_as_percent_of_the_mean_size": 23.5, "mean_absolute_difference_in_changes_between_members_as_percent_of_their_mean_size": 5.4}, "rev-vdW-DF2 against RPA+rSE": {"on_each_member's_sign": {"agree": 2, "disagree": 0}, "on_each_pair's_order": {"agree": 1, "disagree": 0}, "mean_difference": 0.1, "mean_absolute_difference_as_percent_of_the_mean_size": 9.0, "mean_absolute_difference_in_changes_between_members_as_percent_of_their_mean_size": 14.4}, "RPBE-D3 against RPA+rSE": {"on_each_member's_sign": {"agree": 2, "disagree": 0}, "on_each_pair's_order": {"agree": 1, "disagree": 0}, "mean_difference": 0.185, "mean_absolute_difference_as_percent_of_the_mean_size": 16.7, "mean_absolute_difference_in_changes_between_members_as_percent_of_their_mean_size": 8.1}, "HSE06-D3 against RPA+rSE": {"on_each_member's_sign": {"agree": 2, "disagree": 0}, "on_each_pair's_order": {"agree": 1, "disagree": 0}, "mean_difference": -0.58, "mean_absolute_difference_as_percent_of_the_mean_size": 52.5, "mean_absolute_difference_in_changes_between_members_as_percent_of_their_mean_size": 3.6}, "ωB97M-V against RPA+rSE": {"on_each_member's_sign": {"agree": 2, "disagree": 0}, "on_each_pair's_order": {"agree": 1, "disagree": 0}, "mean_difference": -0.245, "mean_absolute_difference_as_percent_of_the_mean_size": 22.2, "mean_absolute_difference_in_changes_between_members_as_percent_of_their_mean_size": 4.5}}}]}